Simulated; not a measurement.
{"film": "amorphous In–Ga–Zn oxide (In:Ga:Zn = 1:3:6)", "defect": "two H in an oxygen vacancy", "series": "Pairs of H in oxygen vacancies in amorphous In–Ga–Zn oxide (In:Ga:Zn = 1:3:6), from site to site", "method": "Plane-wave PAW DFT in our DFT code, at the one k-point (¼, ¼, ¼) and at the film's own fixed lattice. r²SCAN found the structures, with the middle of a smooth cutoff at 330 eV in the searches and then at 540 eV. HSE06, DD-PBE0 and HISS are single points at those structures, at 510 eV. DD-PBE0 has 1/ε∞ = 0.288 of exact exchange, by the film's calculated ε∞, and HISS is a double range-separated hybrid. An even number of electrons was relaxed without spin, and then tested for a lower magnetic state in r²SCAN, but in the hybrids only at saddles with a narrow gap. \"HSE06, relaxed\" is no single point, but has each structure converged again in HSE06. At each charge DFT relaxed starting structures about the site, and for a full shell that stayed there a learned potential proposed more. The lowest form at the site was taken, which needn't be the lowest in the cell. Where hops were searched, it then settled, step by step, into any lower minimum that it reaches with its electrons kept, either over less than 0.2 eV or, if that minimum is no hop away, by a way no higher than its lowest hop. Values are for the settled form unless they say otherwise. At charge 0 only forms with both H on metals were searched, and others may lie lower. At +2, which was searched less widely, the pair is H₂, or one H on metal with a hydroxyl near it. A hop moves an O or H by over 1.5 Å to another site, or changes what an H is bonded to. It keeps any trapped electrons at every minimum and saddle on its way, and in r²SCAN has a barrier back of at least 0.15 eV. Its barrier is r²SCAN's highest saddle over the start, with no zero-point energy or correction for images. Where it has several, those within 0.1 eV of that one were tested too, and some lower ones, as where its prefactor is large. Its rate adds the waiting time over any of them that lengthens the wait by a quarter or more in some method. An untested one may still be the slowest. A rate is along that one way, and counts no time in any minimum but the start. A hop's end may fall further. A single hop may be undone, so these aren't the activation energies of diffusion. Climbing-image nudged elastic bands (NEBs) ran towards the likeliest neighbouring minima. A saddle was sought at each hump, and any that converged was relaxed down both sides, until saddles, or NEBs with no hump, joined the two ends, or a few rounds had run. The lowest hops found are given, with each sort of end in turn. Rates are from harmonic transition-state theory with quantum modes and no thermal expansion, times Skodje and Truhlar's tunnelling factor for a parabolic barrier. A prefactor is one saddle's rate divided by exp(−barrier/kT), so it includes the zero-point energy, which the barrier leaves out. Every method's rate has r²SCAN's prefactor, in which any other mode within 15 cm⁻¹ of zero counts as 15. The modes are the whole cell's, at the lower cutoff. Structures and charges are r²SCAN's. In, Ga and Zn count as bonded to O within 2.65, 2.35 and 2.5 Å, and to H within 2.45, 2.2 and 2.25. A bond to O is broken or made if it passes that by 0.15 Å on both sides. Coordinates are in Å from the O, the vacant site, the H or the middle of two H.", "film's_making": "The film is modelled by 8 cubic, periodic and stoichiometric cells of 154 atoms, with no surface and no hydrogen of their own. A learned potential cooled each from a melt, at 10 K/ps from 1,900 to 700 K, at no pressure. r²SCAN relaxed the cells to zero pressure, though a cube keeps a shear stress of about 1 GPa, and aged them: it put a vacancy (neutral, and +2) or a proton at each O, or a hydride beside each metal atom, relaxed, undid that and relaxed again, and kept any form that was over 0.04 eV lower with no O–O or metal–metal bond. A wider search can still find lower ones. A sputtered or ALD film isn't made so, and its structure may differ.", "known_errors": "At 34 sites r²SCAN's search was repeated with twice the effort and another seed. Of their 50 lowest barriers, 37 stayed within 0.05 eV. The rest moved by a median of 24%, and three several-fold, mostly as the defect began in another form. At the full cutoff and with opposite finite differences, 12 hops' r²SCAN prefactors moved by 0.08 of a decade (root mean square; 20%), but the harmonic approximation itself wasn't tested. Converged again in cells eight times as large, in r²SCAN at the lower cutoff, 61 barriers moved by 0.10 eV (root mean square; 12% of their mean), and most where the defect rearranges the film widely. Nine more had saddles whose filled level lay over r²SCAN's conduction edge or within 0.3 eV of it, and at least four of those ionised. Even with their electrons kept at the defect, the nine fell by 25% on average (17% in HSE06 at those structures), and two by over 75%. At the same structures, 31 r²SCAN barriers differed in VASP by 0.05 eV (root mean square; 6%). Against the RPA at the same structures, 36 barriers of defects with H were on average 12% lower in r²SCAN, and 7 to 8% in HSE06 and DD-PBE0, while HISS's scattered by 12%. For 24 of bare vacancies, the root mean square difference was 5% in HSE06 and DD-PBE0, 10% in r²SCAN and 14% in HISS.", "lab_check": "We found no measured barrier or rate that is known to be this defect's, so these values are unchecked. Models of films' anneals and transistors' drift that were built on like calculations have missed their tests against measurements.", "cell": {"atoms": "In7 Ga21 Zn42 O84", "side_Å": 12.59, "film's_density_g/cm³": 5.44}, "site": "cell 7, site 91 (Zn4), an O that was chosen at random, apart from its cell's others", "charges": [{"charge": "0", "start": {"vacant_O_site_in_the_perfect_film": {"its_metals_(and_how_many_O_each_has)": "Zn at 1.93 Å (4 O), Zn at 1.98 Å (4 O), Zn at 2.00 Å (4 O), Zn at 2.11 Å (4 O)", "Bader_charge_e": -1.26, "electron's_potential_energy_over_the_mean_at_O_eV": -0.01}, "hydrogen_is": "two H on metals", "hydrogen": [{"nearest_O_Å": 2.817, "its_metals": "Zn at 1.66 Å (3 O), Zn at 1.67 Å (3 O)", "other_H_Å": 2.873, "Bader_charge_e": -0.42}, {"nearest_O_Å": 2.607, "its_metals": "Zn at 1.71 Å (3 O), Zn at 1.74 Å (3 O)", "other_H_Å": 2.873, "Bader_charge_e": -0.43}]}, "search": "61 relaxations at neighbouring places, 22 NEBs and 26 saddles", "ionising": "It can give electrons to the conduction band, as it becomes one H on metal and a hydroxyl. In r²SCAN the lowest such way found has its top 2.15 eV over the start. That is only an upper bound, and has no rate, since the band lies well over its true edge at this k-point.", "hops": [{"hop": "H moves among the metals", "saddles_on_the_way": 4, "H_moves_Å": [3.59, 2.85], "film's_change": {"furthest_move": "Zn by 0.97 Å", "move_over_0.5_Å": "2 Zn and 2 O", "bonds_made": "1 Zn–O"}, "saddle": {"its_unstable_mode_moves_most": "H", "hydrogen": [{"nearest_O_Å": 2.434, "its_metals": "Zn at 1.69 Å (4 O), Zn at 1.92 Å (4 O), Zn at 2.02 Å (3 O)", "other_H_Å": 3.052, "Bader_charge_e": -0.46}, {"nearest_O_Å": 2.852, "its_metals": "Zn at 1.70 Å (3 O), Zn at 1.83 Å (3 O)", "other_H_Å": 3.052, "Bader_charge_e": -0.45}], "atoms_within_3.5_Å_of_the_moving_H_xyz": "H 0.00 0.00 0.00; Zn 0.24 1.64 -0.36; Zn 0.36 -1.89 0.10; Zn -1.38 0.10 1.47; O -0.41 -1.69 -1.70; O -0.47 1.82 1.59; O -0.97 -1.72 1.48; O -0.64 1.42 -2.19; Zn -2.30 0.48 -1.54; O 2.14 1.75 -0.54; Zn 2.84 0.09 0.10; O 2.29 -1.73 0.55; H -3.03 -0.27 -0.20; O 2.59 0.60 2.18; Zn 0.95 1.62 2.94", "imaginary_wavenumber_cm⁻¹": 137}, "end": {"hydrogen_is": "two H on metals", "hydrogen": [{"nearest_O_Å": 2.468, "its_metals": "Zn at 1.75 Å (4 O), Zn at 1.85 Å (4 O), Zn at 1.87 Å (4 O)", "other_H_Å": 3.609, "Bader_charge_e": -0.47}, {"nearest_O_Å": 2.832, "its_metals": "Zn at 1.64 Å (3 O), Zn at 1.70 Å (3 O)", "other_H_Å": 3.609, "Bader_charge_e": -0.42}]}, "end_over_the_start_eV": {"r²SCAN": 0.57, "HSE06": 0.61, "DD-PBE0": 0.59, "HISS": 0.56, "HSE06, relaxed": 0.61}, "barrier_eV": {"r²SCAN": 0.84, "HSE06": 0.86, "DD-PBE0": 0.85, "HISS": 0.83, "HSE06, relaxed": 0.86}, "barrier's_range_across_methods": {"eV": 0.03, "percent_of_their_mean": 4}, "zero-point_change_eV": -0.02, "rates": {"100 °C": {"prefactor_THz": 10.0, "log10_of_the_rate_per_second": {"r²SCAN": 1.6, "HSE06": 1.5, "DD-PBE0": 1.6, "HISS": 1.9, "HSE06, relaxed": 1.4}, "range_in_decades": 0.5, "H's_rate_over_D's": 1.5}, "250 °C": {"prefactor_THz": 9.2, "log10_of_the_rate_per_second": {"r²SCAN": 4.8, "HSE06": 4.7, "DD-PBE0": 4.8, "HISS": 5.0, "HSE06, relaxed": 4.7}, "range_in_decades": 0.3, "H's_rate_over_D's": 1.3}, "400 °C": {"prefactor_THz": 8.7, "log10_of_the_rate_per_second": {"r²SCAN": 6.6, "HSE06": 6.5, "DD-PBE0": 6.6, "HISS": 6.7, "HSE06, relaxed": 6.5}, "range_in_decades": 0.3, "H's_rate_over_D's": 1.3}}}, {"hop": "from two H on metals to H₂", "saddles_on_the_way": 2, "H_moves_Å": [2.96, 1.22], "film's_change": {"furthest_move": "Zn by 1.04 Å", "move_over_0.5_Å": "3 Zn and 1 O", "bonds_broken": "1 Zn–O", "bonds_made": "1 Zn–O"}, "saddle": {"its_unstable_mode_moves_most": "H", "hydrogen": [{"nearest_O_Å": 2.741, "its_metals": "Zn at 1.89 Å (3 O), Zn at 1.90 Å (3 O), Zn at 2.19 Å (3 O)", "other_H_Å": 1.138, "Bader_charge_e": -0.09}, {"nearest_O_Å": 2.818, "its_metals": "Zn at 1.65 Å (3 O)", "other_H_Å": 1.138, "Bader_charge_e": -0.32}], "atoms_within_3.5_Å_of_the_moving_H_xyz": "H 0.00 0.00 0.00; H -0.26 -1.11 0.04; Zn 0.90 1.07 1.27; Zn 0.32 1.45 -1.19; Zn 0.48 -1.67 -1.33; O 2.11 -0.36 1.71; O 2.18 -0.77 -1.48; Zn -2.94 0.62 0.11; O -0.47 0.99 -2.96; Zn 3.04 -1.08 0.22; O -1.00 -1.82 -2.58; O -0.01 1.26 3.07; O -2.85 -0.29 1.78; O -3.05 -0.54 -1.47", "imaginary_wavenumber_cm⁻¹": 987}, "end": {"hydrogen_is": "H₂", "hydrogen": [{"nearest_O_Å": 2.651, "other_H_Å": 0.747, "Bader_charge_e": 0.0}, {"nearest_O_Å": 2.492, "other_H_Å": 0.747, "Bader_charge_e": -0.01}], "trapped_electrons": {"of_the_highest_filled_level": "Zn with 3 O has 17% (and gains 0.52 e), Zn with 3 O has 16% (and gains 0.43 e), Zn with 3 O has 11% (and gains 0.26 e)", "closest_of_those_metals": "Zn–Zn at 2.56 Å, against 3.06 in the perfect film"}}, "end_over_the_start_eV": {"r²SCAN": 0.2, "HSE06": 0.22, "DD-PBE0": 0.26, "HISS": 0.32, "HSE06, relaxed": 0.22}, "barrier_eV": {"r²SCAN": 1.26, "HSE06": 1.36, "DD-PBE0": 1.4, "HISS": 1.46, "HSE06, relaxed": 1.35}, "barrier's_range_across_methods": {"eV": 0.2, "percent_of_their_mean": 15}, "zero-point_change_eV": -0.07, "rates": {"100 °C": {"prefactor_THz": 120.0, "log10_of_the_rate_per_second": {"r²SCAN": -2.9, "HSE06": -4.2, "DD-PBE0": -4.8, "HISS": -5.6, "HSE06, relaxed": -4.2}, "range_in_decades": 2.7, "H's_rate_over_D's": 3.2}, "250 °C": {"prefactor_THz": 54.0, "log10_of_the_rate_per_second": {"r²SCAN": 1.6, "HSE06": 0.7, "DD-PBE0": 0.3, "HISS": -0.3, "HSE06, relaxed": 0.7}, "range_in_decades": 2.0, "H's_rate_over_D's": 2.1}, "400 °C": {"prefactor_THz": 40.0, "log10_of_the_rate_per_second": {"r²SCAN": 4.2, "HSE06": 3.5, "DD-PBE0": 3.1, "HISS": 2.7, "HSE06, relaxed": 3.5}, "range_in_decades": 1.5, "H's_rate_over_D's": 1.8}}}, {"hop": "from two H on metals to one H on metal and a hydroxyl", "saddles_on_the_way": 1, "H_moves_Å": [2.68, 0.1], "film's_change": {"furthest_move": "Zn by 0.85 Å", "move_over_0.5_Å": "2 Zn", "bonds_broken": "2 Zn–O", "bonds_made": "1 Zn–O"}, "saddle": {"its_unstable_mode_moves_most": "H", "hydrogen": [{"nearest_O_Å": 1.377, "next_O_Å": 2.6, "between_those_O_Å": 3.16, "nearest_O's_metals": "Ga at 1.89 Å (4 O), Zn at 1.99 Å (4 O), Zn at 1.99 Å (3 O)", "its_metals": "Zn at 1.72 Å (3 O), Zn at 2.08 Å (3 O)", "other_H_Å": 2.843, "Bader_charge_e": 0.07}, {"nearest_O_Å": 2.614, "its_metals": "Zn at 1.72 Å (3 O), Zn at 1.72 Å (3 O)", "other_H_Å": 2.843, "Bader_charge_e": -0.43}], "atoms_within_3.5_Å_of_the_moving_H_xyz": "H 0.00 0.00 0.00; O 0.77 -0.95 -0.62; Zn -1.10 1.21 -0.54; Zn -0.39 0.71 1.92; Zn -0.93 -1.99 -0.56; Zn 1.77 -1.46 1.03; O 0.66 2.12 -1.35; O 0.84 -0.66 2.48; H -1.14 -2.36 1.10; Ga 1.56 -1.11 -2.34; Zn 1.64 2.54 0.31; O -1.87 0.76 -2.31; O 0.85 2.37 2.10", "imaginary_wavenumber_cm⁻¹": 1221}, "end": {"hydrogen_is": "one H on metal and a hydroxyl", "hydrogen": [{"nearest_O_Å": 0.992, "next_O_Å": 1.82, "between_those_O_Å": 2.79, "nearest_O's_metals": "Ga at 1.94 Å (4 O), Zn at 2.06 Å (4 O), Zn at 2.18 Å (3 O)", "other_H_Å": 3.523, "Bader_charge_e": 0.61}, {"nearest_O_Å": 2.622, "its_metals": "Zn at 1.66 Å (3 O), Zn at 1.75 Å (3 O)", "other_H_Å": 3.523, "Bader_charge_e": -0.41}], "trapped_electrons": {"of_the_highest_filled_level": "Zn with 3 O has 16% (and gains 0.59 e), Zn with 3 O has 14% (and gains 0.41 e), Zn with 3 O has 9% (and gains 0.23 e)", "closest_of_those_metals": "Zn–Zn at 2.58 Å, against 3.06 in the perfect film"}}, "end_over_the_start_eV": {"r²SCAN": 0.51, "HSE06": 0.49, "DD-PBE0": 0.54, "HISS": 0.65, "HSE06, relaxed": 0.48}, "barrier_eV": {"r²SCAN": 1.37, "HSE06": 1.46, "DD-PBE0": 1.52, "HISS": 1.69, "HSE06, relaxed": 1.46}, "barrier's_range_across_methods": {"eV": 0.32, "percent_of_their_mean": 21}, "zero-point_change_eV": -0.07, "rates": {"100 °C": {"prefactor_THz": 190.0, "log10_of_the_rate_per_second": {"r²SCAN": -4.2, "HSE06": -5.5, "DD-PBE0": -6.3, "HISS": -8.5, "HSE06, relaxed": -5.4}, "range_in_decades": 4.3, "H's_rate_over_D's": 3.5}, "250 °C": {"prefactor_THz": 66.0, "log10_of_the_rate_per_second": {"r²SCAN": 0.6, "HSE06": -0.3, "DD-PBE0": -0.8, "HISS": -2.5, "HSE06, relaxed": -0.2}, "range_in_decades": 3.1, "H's_rate_over_D's": 2.1}, "400 °C": {"prefactor_THz": 45.0, "log10_of_the_rate_per_second": {"r²SCAN": 3.4, "HSE06": 2.7, "DD-PBE0": 2.3, "HISS": 1.0, "HSE06, relaxed": 2.7}, "range_in_decades": 2.4, "H's_rate_over_D's": 1.8}}}]}], "note_on_the_runs": "A run of rough relaxations has up to four, with the time of all and the steps of the longest.", "run_times": ["rough r²SCAN relaxations of a search, in our DFT code, 16 runs (155 atoms): 251 to 543 s each on 8 vCPUs (AMD EPYC).", "rough r²SCAN bands, with their saddles and descents, in our DFT code, 22 runs (155 atoms): 105 to 2,222 s each on 8 vCPUs (AMD EPYC, Intel Xeon).", "r²SCAN saddle search and single point, in our DFT code, 4 runs (155 atoms): 255 to 718 s each on 8 vCPUs (AMD EPYC).", "single points in HSE06, DD-PBE0, HISS, with the search for lower states, in our DFT code, 6 runs (155 atoms): 34 to 90 s each on one H200.", "HSE06 saddle search and single point, in our DFT code, 3 runs (155 atoms): 37 to 45 s each on one H200.", "r²SCAN relaxation and single point, in our DFT code, 3 runs (155 atoms): 216 to 249 s each on 8 vCPUs (AMD EPYC).", "HSE06 relaxation and single point, in our DFT code, 3 runs (155 atoms): 19 to 22 s each on one H200.", "the whole cell's rough r²SCAN force constants, by finite differences, in our DFT code, 4 runs (155 atoms): 138 to 192 s each on one H200."]}